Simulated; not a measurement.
{"formula": "Fr2Na3Br5", "space_group": "C2/m", "property": "Bader charges", "method": {"name": "r²SCAN+rVV10, with Bader's analysis of the density", "program": "our DFT code", "known_error": "In our tests on over 100 crystals, our DFT code's and VASP's mean charges of an element differed by 0.01 e in the median, and by about 0.3 e at most, in perchlorates, where our DFT code's match a calculation with all the electrons."}, "notes": ["A Bader charge is not an oxidation state: in a salt it's usually smaller, and in an alloy it also counts how the atoms share the space.", "Our own script averages the atoms' charges, and gives any maximum of the density on a bond between two like atoms of a non-metal or metalloid to those atoms.", "The values leave out spin–orbit coupling.", "The remaining notes are on the crystal's structure and ground state.", "Nearly all the compounds of Fr from which the hull is built are copies of like elements' compounds, so a missing competing phase is likelier than usual.", "The gap of a halide in r²SCAN+rVV10 is typically 25 to 35% too narrow, by our tests.", "With spin–orbit coupling a gap in r²SCAN+rVV10 is usually too narrow, so it needn't be nearer the real one than the gap without."], "values": {"mean_charges_e": {"Fr": 0.84, "Na": 0.88, "Br": -0.86}, "mean_basin_volumes_Å3": {"Fr": 43.4, "Na": 10.3, "Br": 45.7}}, "structure": {"cell": {"a": 16.142, "b": 4.633, "c": 11.408, "beta": 124.78}, "sites": [["Fr", "4i", 0.1761, 0, 0.7722], ["Na", "2a", 0, 0, 0], ["Na", "4i", 0.3835, 0, 0.6198], ["Br", "2d", 0, 0.5, 0.5], ["Br", "4i", 0.1879, 0, 0.3178], ["Br", "4i", 0.4286, 0, 0.0918]], "relaxed_in": "r²SCAN+rVV10", "starting_structure": "a guess, made by putting other elements into another crystal's structure, with its cell estimated from like compounds, by learned potentials and a fit to DFT's volumes"}, "ground_state": {"method": "r²SCAN+rVV10", "program": "our DFT code", "energy_above_hull_meV_per_atom": 46, "magnetic_order": "none"}, "run_times": {"this_property": ["Our DFT code, r²SCAN+rVV10 single point with Bader charges (10 atoms, 120 k-points): 14 s on 16 vCPUs (Intel Xeon)."]}}